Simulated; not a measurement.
{"formula": "RaLa2CoS5", "space_group": "I4/mcm", "property": "orbital make-up of the electronic states", "method": {"name": "r²SCAN, with Löwdin's projections of the states", "program": "our DFT code", "known_error": "In our tests on 61 crystals, our DFT code and VASP agreed within 0.05 eV on a centre and 1 point on a share nine times in ten, but another choice of orbitals often changes a share by 10 to 60% of itself, and typically moves a centre by 0.1 eV, or by 0.3 for an early metal's d and 0.7 for a metal's p."}, "notes": ["Our DFT code projects the states on free atoms' orbitals, made orthogonal by Löwdin's method, and our own script averages over energy, so counts and shares are approximate.", "A shell's centre is the mean energy of the middle 80% of its filled states, over all its element's atoms, and its marks are the means around their 10% and 90% points. Its count includes its share of the bonds, so a formally empty shell has one too.", "Energies are from the valence-band top, and states are counted down to −12 eV, or −17 for La 5d and S 3p. A shell may have gaps between its marks, so its centre is a mean and needn't be a level. Weight in a distant band can pull a mark far out, and the centre too.", "The shares of the highest filled and the lowest empty state are means over any states that are degenerate with them. Those within 0.3 eV can differ, since a flatter band nearby can outweigh that state.", "The rest of the states lies in shells that aren't named, such as most elements' outer s, or in no orbital, as between the atoms. Most metals' empty p shells aren't projected on, so their neighbours' counts and shares take in part of that weight.", "The empty d shell of Ra is projected on for the shares, and not for the counts.", "The d shells of Ra and La are wide enough to take in part of the neighbours' states, so their weight in the filled states can be too high.", "The f shell of La is empty in the free atom, so its count is mixed in from other states, and its weight in the filled states depends much on the projection.", "r²SCAN puts the empty f levels of La too low, so their share of the lowest empty states can be too high.", "The values leave out spin–orbit coupling.", "The remaining notes are on the crystal's structure and ground state.", "Nearly all the compounds of Ra from which the hull is built are copies of like elements' compounds, so a missing competing phase is likelier than usual.", "r²SCAN can choose the wrong magnetic order, or give one to a crystal that really has none."], "caution": "The crystal's structure or ground state is in some doubt; see the notes after the results.", "values": {"filled_shells": {"La 5d": {"electrons_per_atom": 1.8, "centre_eV": null, "lower_mark_eV": null, "upper_mark_eV": -1.1}, "La 4f": {"electrons_per_atom": 0.2, "centre_eV": -1.63, "lower_mark_eV": -3.9, "upper_mark_eV": -0.4}, "Co 3d": {"electrons_per_atom": 7.4, "centre_eV": -2.36, "lower_mark_eV": -4.3, "upper_mark_eV": -0.3}, "S 3p": {"electrons_per_atom": 4.9, "centre_eV": -2.31, "lower_mark_eV": -4.0, "upper_mark_eV": -0.7}}, "shares_within_0.3_eV_of_the_valence_band_top_percent": {"Co 3d": 54, "S 3p": 38, "La 5d": 3, "La 4f": 1, "Ra 6d": 1, "the rest": 2}, "shares_within_0.3_eV_of_the_conduction_band_bottom_percent": {"Co 3d": 65, "La 5d": 14, "S 3p": 9, "La 4f": 4, "Ra 6d": 2, "the rest": 5}, "shares_of_the_highest_filled_state_percent": {"S 3p": 61, "Co 3d": 30, "La 5d": 4, "La 4f": 2, "Ra 6d": 2, "the rest": 1}, "shares_of_the_lowest_empty_state_percent": {"Co 3d": 66, "La 5d": 21, "S 3p": 6, "La 4f": 1, "the rest": 6}}, "structure": {"cell": {"a": 8.029, "c": 13.708}, "sites": [["Ra", "4a", 0, 0, 0.25], ["La", "8h", 0.165, 0.665, 0], ["Co", "4b", 0, 0.5, 0.25], ["S", "4c", 0, 0, 0], ["S", "16l", 0.1449, 0.6449, 0.3639]], "relaxed_in": "r²SCAN", "starting_structure": "a guess, made by putting other elements into another crystal's structure, with its cell estimated from like compounds, by learned potentials and a fit to DFT's volumes"}, "ground_state": {"method": "r²SCAN", "program": "our DFT code", "energy_above_hull_meV_per_atom": 0, "magnetic_order": "antiferromagnetic"}, "notes_on_the_results": {"notes": ["Part of La 5d lies far down, among the s bands, which pull its lower mark down to −12.1 eV, and can pull its centre too, which comes out at −3.78 eV, so neither is given as a value.", "The remaining notes are on the crystal's structure and ground state.", "Without a U, the gap in r²SCAN of a compound with moments on an open d shell can be several times too narrow."]}, "run_times": {"this_property": ["Our DFT code, r²SCAN single point with density of states, 2 runs (18 atoms, 4×4×4 k-mesh, 8×8×8 k-mesh for the density of states, spin-polarised): 62 s to 3.3 min each on 16 vCPUs.", "Of these, the runs added for the analysis of the shells (methods run: r²SCAN) used 52 vCPU-minutes.", "Of these, the runs added for the analysis of the band edges (methods run: r²SCAN) used 17 vCPU-minutes.", "A calculation may also rest on runs that weren't added for it."]}}